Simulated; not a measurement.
{"formula": "CaMnAl9", "space_group": "P6_3/mmc", "property": "magnetic ground state among collinear orders", "method": {"name": "r²SCAN", "program": "dft", "known_error": "On metals of V to Ni other than oxides and halides in our tests, it told rightly whether a magnet has a net moment or is an antiferromagnet in 82 of 96, made strong magnets' net moments 14% too large on average, and gave moments to 13 of 22 that have no magnetic order. Its competing phases and elements may have used any of our builds. Put on one zero, their energies agreed within 0.13 meV per atom in nine of ten, but about one magnetic run in fifty ended in another state."}, "notes": ["The moments are spins alone, and a site's is that within a sphere whose radius is about 0.4 of its atom's shortest bond.", "Plain r²SCAN's moments in the antiferromagnetic metals that we tested were about right where the measured ones are large, but 1 to 2 μB too high where those are about 2 μB or less. Plain r²SCAN also gives moments, small or large, to many metals that have no magnetic order."], "caution": "Some of these results are doubtful; see the notes after them.", "structure": {"cell": {"a": 7.397, "c": 8.27}, "sites": [["Ca", "2b", 0, 0, 0.25], ["Mn", "2c", "1/3", "2/3", 0.25], ["Al", "6h", 0.5295, 0.059, 0.25], ["Al", "12k", 0.2084, 0.4168, 0.022]], "relaxed_in": "r²SCAN", "starting_structure": "a guess, made by putting other elements into another crystal's structure, and relaxing or resizing it with learned potentials"}, "values": {"magnetic_order": "antiferromagnetic", "kind_of_order_is_decided_in_this_method": true, "net_moment_μB_per_formula_unit": 0.0, "site_moments_μB": {"Mn": [1.85, -1.85]}, "list_of_orders": [{"order": "spins opposed in all of the Mn–Mn pairs at 5.93 Å and none at 7.40 Å", "energy_meV_per_magnetic_atom": -23}, {"order": "the ground state's order (spins opposed in half of the Mn–Mn pairs at 5.93 Å and none at 7.40 Å)", "energy_meV_per_magnetic_atom": -11.6}, {"order": "spins opposed in 2/3 of the Mn–Mn pairs at 5.93 Å and 2/3 at 7.40 Å", "energy_meV_per_magnetic_atom": -0.2}, {"order": "parallel spins", "energy_meV_per_magnetic_atom": 0}]}, "ground_state": {"method": "r²SCAN", "program": "dft", "energy_above_hull_meV_per_atom": 55}, "notes_on_the_results": {"notes": ["By their coarse meshes of k-points, the list's energies can be several meV off.", "Spins are opposed in half of the Mn–Mn pairs at 5.94 Å and in none at 7.40 Å. The spins form (001) layers 4.1 Å apart, two up and two down.", "This is the lowest state found from ten collinear starts. The list's distances and energies, per Mn, are from rougher runs with fewer k-points, on the structure relaxed from parallel spins. With the two compared states relaxed and with the full k-points, this state lies 42 meV per Mn below parallel spins. The order that is lowest in the list ends 17.6 meV per Mn above this one. The list leaves out further states, from +1.9 up.", "In its magnetic order, a distortion shifts atoms by up to 0.07 Å, which is averaged out in the structure that is given."]}}